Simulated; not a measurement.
{"formula": "Fr2AuCl4", "space_group": "P4/mmm", "property": "magnetic ordering temperature, exchange couplings and magnons", "method": {"name": "r²SCAN+rVV10 fit to collinear orders' energies, with a classical Monte Carlo", "program": "The DFT code and UppASD 6.0.2", "known_error": "On insulators in our tests, it came within a quarter of the measured ordering temperature for 8 of 17, and was mostly too high."}, "notes": ["The couplings are from the energies of collinear orders, with the relaxed crystal held. 14 runs were made, in cells of up to 28 atoms. The k-meshes have 16 to 36 points.", "The magnons are from linear spin-wave theory without anisotropy.", "The Curie–Weiss temperature is much rougher than an ordering temperature, and can have the wrong sign where couplings compete.", "A coupling's neighbours are the number of such pairs that an atom of its first site has, on average.", "With the same couplings, quantum spins S would have mean-field and Curie–Weiss temperatures (S + 1)/S times as large as these classical ones.", "The values leave out spin–orbit coupling.", "The remaining notes are on the crystal's structure and ground state.", "Nearly all the compounds of Fr from which the hull is built are copies of like elements' compounds, so a missing competing phase is likelier than usual.", "Without a U, the gap in r²SCAN+rVV10 of a compound with moments on an open d shell can be several times too narrow.", "r²SCAN+rVV10 can choose the wrong magnetic order, or give one to a crystal that really has none."], "caution": "Some of these results are doubtful; see the notes after them.", "structure": {"cell": {"a": 7.669, "c": 4.633}, "sites": [["Fr", "2e", 0, 0.5, 0.5], ["Au", "1a", 0, 0, 0], ["Cl", "4j", 0.225, 0.225, 0]], "relaxed_in": "r²SCAN+rVV10", "starting_structure": "a guess, made by putting other elements into another crystal's structure, with its cell estimated from like compounds, by learned potentials and a fit to DFT's volumes"}, "values": {"neel_temperature_K": 24, "mean_field_temperature_K": 45, "curie_weiss_temperature_K": -45, "model_keeps_the_order": true, "magnon_bandwidth_meV": 23, "fastest_magnon_speed_km_per_s": 19, "slowest_magnon_speed_km_per_s": 1.6, "mean_spins_with_what_they_induce_μB": {"Au": 1.0}, "chief_couplings": [{"pair": "Au–Au", "distance_Å": 4.63, "neighbours": 2, "spins": "opposed", "J_meV": -0.06}, {"pair": "Au–Au", "distance_Å": 7.67, "neighbours": 4, "spins": "opposed", "J_meV": -2.88}]}, "ground_state": {"method": "r²SCAN+rVV10", "program": "dft", "energy_above_hull_meV_per_atom": 83, "magnetic_order": "antiferromagnetic"}, "notes_on_the_results": {"notes": ["They are fitted to E = −Σ J e·e over pairs of unit vectors, so a positive J favours parallel spins. There are 4 couplings, out to 9.3 Å, which take in those of longer bonds. Of the couplings, 2 are too small to tell from none, and taken as none. The fit misses the energies by 0.05 meV per spin, where those energies span 12 meV per spin.", "All of one atom's couplings add up to: Au +11.6 meV. In such a sum each counts as positive where it favours this order. In the model, parallel spins lie 12 meV per spin above this order, with the structure held.", "In the model this order is stable against every small turn, so no spiral, canting or other order lies lower.", "In one direction its order has next to no stiffness, since its layers or chains are hardly coupled or since couplings cancel, and a lone layer or chain of such spins never quite orders. So the Monte Carlo's figure is only an estimate: the temperature at which the order spreads across the finite sample that was simulated, or across one of its layers. Whether and where the real crystal orders would depend on its anisotropy and on quantum fluctuations, which are left out."]}, "run_times": {"this_property": ["r²SCAN+rVV10 single point, 8 runs (14 atoms, spin-polarised): from 31 s (36 k-points) to 66 s (32 k-points) on 4 vCPUs (AMD EPYC), summing to 6.2 min.", "r²SCAN+rVV10 single point, 6 runs (28 atoms, spin-polarised): from 25 s (16 k-points) to 2.5 min (24 k-points) on 16 vCPUs, summing to 6.3 min.", "UppASD, classical Heisenberg Monte Carlo temperature scan with the model's ground state and spin waves (2 spins and 6 couplings per cell, supercells of some thousands of spins): 15 s on 16 vCPUs (Intel Xeon).", "Together these used 2.2 vCPU-hours."]}}